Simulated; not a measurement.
{"formula": "Ba3S4Br2", "space_group": "C2/c", "property": "orbital make-up of the electronic states", "method": {"name": "r²SCAN+rVV10, with Löwdin's projections of the states", "program": "our DFT code", "known_error": "In our tests on 61 crystals, our DFT code and VASP agreed within 0.05 eV on a centre and 1 point on a share nine times in ten, but another choice of orbitals often changes a share by 10 to 60% of itself, and typically moves a centre by 0.1 eV, or by 0.3 for an early metal's d and 0.7 for a metal's p."}, "notes": ["Our DFT code projects the states on free atoms' orbitals, made orthogonal by Löwdin's method, and our own script averages over energy, so counts and shares are approximate.", "A shell's centre is the mean energy of the middle 80% of its filled states, over all its element's atoms, and its marks are the means around their 10% and 90% points. Its count includes its share of the bonds, so a formally empty shell has one too.", "Energies are from the valence-band top, and states are counted down to −17 eV. A shell may have gaps between its marks, so its centre is a mean and needn't be a level. Weight in a distant band can pull a mark far out, and the centre too.", "The shares of the highest filled and the lowest empty state are means over any states that are degenerate with them. Those within 0.3 eV can differ, since a flatter band nearby can outweigh that state.", "The rest of the states lies in shells that aren't named, such as most elements' outer s, or in no orbital, as between the atoms. Most metals' empty p shells aren't projected on, so their neighbours' counts and shares take in part of that weight.", "The empty d shell of Ba is projected on for the shares, and not for the counts.", "The d shell of Ba is wide enough to take in part of the neighbours' states, so its weight in the filled states can be too high.", "These states are calculated without spin–orbit coupling, which would split Ba 5p and Br 4p.", "The remaining notes are on the crystal's structure and ground state.", "The gap in r²SCAN+rVV10 is typically 20 to 30% too narrow, by our tests."], "structure": {"cell": {"a": 14.488, "b": 9.805, "c": 8.056, "beta": 103.44}, "sites": [["Ba", "4e", 0, 0.1605, 0.25], ["Ba", "8f", 0.1722, 0.3998, 0.7542], ["S", "8f", 0.0341, 0.405, 0.0035], ["S", "8f", 0.1997, 0.293, 0.3982], ["Br", "8f", 0.1312, 0.0974, 0.9358]], "relaxed_in": "r²SCAN+rVV10", "starting_structure": "a guess, made by putting other elements into another crystal's structure, and relaxing or resizing it with learned potentials"}, "values": {"filled_shells": {"Ba 5p": {"electrons_per_atom": 6.0, "centre_eV": -12.32, "lower_mark_eV": -12.8, "upper_mark_eV": -11.6}, "S 3p": {"electrons_per_atom": 4.8, "centre_eV": -2.36, "lower_mark_eV": null, "upper_mark_eV": -0.3}, "Br 4p": {"electrons_per_atom": 5.8, "centre_eV": -2.66, "lower_mark_eV": -3.4, "upper_mark_eV": -2.1}}, "shares_within_0.3_eV_of_the_valence_band_top_percent": {"S 3p": 87, "Ba 5d": 8, "Br 4p": 1, "the rest": 4}, "shares_within_0.3_eV_of_the_conduction_band_bottom_percent": {"S 3p": 54, "Ba 5d": 25, "Br 4p": 1, "the rest": 19}, "shares_of_the_highest_filled_state_percent": {"S 3p": 92, "Ba 5d": 3, "Br 4p": 1, "the rest": 4}, "shares_of_the_lowest_empty_state_percent": {"S 3p": 51, "Ba 5d": 27, "Br 4p": 1, "the rest": 21}}, "ground_state": {"method": "r²SCAN+rVV10", "program": "our DFT code", "energy_above_hull_meV_per_atom": 7, "magnetic_order": "none"}, "notes_on_the_results": {"notes": ["Part of S 3p lies far down, among the s bands, which pull its lower mark down to −6.0 eV, so that isn't given as a value.", "The highest energy at which Ba 5p holds most of the states is −11.71 eV, and the next band begins 1.45 eV above that."]}, "run_times": {"this_property": ["Our DFT code, r²SCAN+rVV10 single point with density of states, 2 runs (18 atoms, 36 k-points, 7×7×7 k-mesh for the density of states): 86 s to 1.9 min each on 16 vCPUs (Intel Xeon).", "Of these, the runs added for the analysis of the shells (methods run: r²SCAN+rVV10) used 30 vCPU-minutes.", "Of these, the runs added for the analysis of the band edges (methods run: r²SCAN+rVV10) used 23 vCPU-minutes.", "A calculation may also rest on runs that weren't added for it."]}}